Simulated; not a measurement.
{"series": "Light impurities in ordered Ti₂CN, at N vacancies", "what_changes": "the guest", "about": "These values are gathered from the members' own records, and the series may have further members that aren't given here. A pair of members is compared in the methods that have both. The methods disagree on it if two put it in opposite orders, each by more than any stated margin, and it's otherwise too close to tell if one is within that margin. Signs are counted likewise. A percentage is null where the mean size is within the margin. Agreement between methods doesn't show that they're right.", "quantities": [{"quantity": "the static solution energy from the guest's element, with the removed atom going to its own pure element, in eV", "methods_and_checks": ["Calculated in VASP, in an ideal crystal, at r²SCAN's structures, which began from learned potentials' searches. The other methods are single points. We found no sound measurement for this sort of guest and host, so these values are unchecked."], "members": [{"member": "H", "note": "The guest's element is taken as H₂ gas.", "r²SCAN": 2.43, "r²SCAN+rVV10": 2.59, "PBEsol": 2.11, "RPBE": 1.66}, {"member": "B", "note": "The guest's element is taken as α-rhombohedral B. That vacancy isn't a plain one: with the guest a host atom takes another element's site.", "r²SCAN": 2.92, "r²SCAN+rVV10": 3.06, "PBEsol": 2.99, "RPBE": 2.25}, {"member": "O", "note": "The guest's element is taken as O₂ gas. In the lowest interstitial at least one of the host's atoms has left its own site, which may take a high barrier. The values assume that such an atom stays near, though it may go off altogether and leave the guest with a vacancy. By the quicker settings, the guest in the undisturbed crystal lies about 1.3 eV higher, and would have a higher solution energy, a stronger binding to vacancies and perhaps a lower barrier, by up to that much. Its own record lists a doubt.", "r²SCAN": -1.97, "r²SCAN+rVV10": -1.94, "PBEsol": -1.83, "RPBE": -1.96}, {"member": "F", "note": "The guest's element is taken as F₂ gas. In the lowest interstitial at least one of the host's atoms has left its own site, which may take a high barrier. The values assume that such an atom stays near, though it may go off altogether and leave the guest with a vacancy. By the quicker settings, the guest in the undisturbed crystal lies about 1.6 eV higher, and would have a higher solution energy, a stronger binding to vacancies and perhaps a lower barrier, by up to that much. Its own record lists a doubt.", "r²SCAN": -1.08, "r²SCAN+rVV10": -0.97, "PBEsol": -0.79, "RPBE": -1.26}, {"member": "Cl", "note": "The guest's element is taken as Cl₂ gas. In the lowest interstitial at least one of the host's atoms has left its own site, which may take a high barrier. The values assume that such an atom stays near, though it may go off altogether and leave the guest with a vacancy. By the quicker settings, the guest in the undisturbed crystal lies about 4.2 eV higher, and would have a higher solution energy, a stronger binding to vacancies and perhaps a lower barrier, by up to that much. Its own record lists a doubt.", "r²SCAN": 3.44, "r²SCAN+rVV10": 3.43, "PBEsol": 3.33, "RPBE": 3.13}], "agreement": {"margin": 0.03, "all methods": {"on_each_member's_sign": {"agree": 5, "disagree": 0}, "on_each_pair's_order": {"agree": 10, "disagree": 0}}, "r²SCAN+rVV10 against r²SCAN": {"on_each_member's_sign": {"agree": 5, "disagree": 0}, "on_each_pair's_order": {"agree": 10, "disagree": 0}, "mean_difference": 0.086, "mean_absolute_difference_as_percent_of_the_mean_size": 3.8, "mean_absolute_difference_in_changes_between_members_as_percent_of_their_mean_size": 3.0}, "PBEsol against r²SCAN": {"on_each_member's_sign": {"agree": 5, "disagree": 0}, "on_each_pair's_order": {"agree": 10, "disagree": 0}, "mean_difference": 0.014, "mean_absolute_difference_as_percent_of_the_mean_size": 7.9, "mean_absolute_difference_in_changes_between_members_as_percent_of_their_mean_size": 9.9}, "RPBE against r²SCAN": {"on_each_member's_sign": {"agree": 5, "disagree": 0}, "on_each_pair's_order": {"agree": 10, "disagree": 0}, "mean_difference": -0.384, "mean_absolute_difference_as_percent_of_the_mean_size": 16.4, "mean_absolute_difference_in_changes_between_members_as_percent_of_their_mean_size": 13.8}}}, {"quantity": "the static binding energy of an interstitial guest to the vacancy, positive where they attract, in eV", "methods_and_checks": ["Calculated in VASP, in an ideal crystal, at r²SCAN's structures, which began from learned potentials' searches. The other methods are single points. We found no sound measurement for this sort of guest and host, so these values are unchecked."], "members": [{"member": "H", "r²SCAN": 2.19, "r²SCAN+rVV10": 2.22, "PBEsol": 2.11, "RPBE": 2.01}, {"member": "B", "note": "That vacancy isn't a plain one: with the guest a host atom takes another element's site.", "r²SCAN": 3.8, "r²SCAN+rVV10": 3.91, "PBEsol": 3.11, "RPBE": 3.02}, {"member": "O", "note": "In the lowest interstitial at least one of the host's atoms has left its own site, which may take a high barrier. The values assume that such an atom stays near, though it may go off altogether and leave the guest with a vacancy. By the quicker settings, the guest in the undisturbed crystal lies about 1.3 eV higher, and would have a higher solution energy, a stronger binding to vacancies and perhaps a lower barrier, by up to that much. Its own record lists a doubt.", "r²SCAN": 5.68, "r²SCAN+rVV10": 5.79, "PBEsol": 5.01, "RPBE": 4.84}, {"member": "F", "note": "In the lowest interstitial at least one of the host's atoms has left its own site, which may take a high barrier. The values assume that such an atom stays near, though it may go off altogether and leave the guest with a vacancy. By the quicker settings, the guest in the undisturbed crystal lies about 1.6 eV higher, and would have a higher solution energy, a stronger binding to vacancies and perhaps a lower barrier, by up to that much. Its own record lists a doubt.", "r²SCAN": 5.13, "r²SCAN+rVV10": 5.23, "PBEsol": 4.48, "RPBE": 4.38}, {"member": "Cl", "note": "In the lowest interstitial at least one of the host's atoms has left its own site, which may take a high barrier. The values assume that such an atom stays near, though it may go off altogether and leave the guest with a vacancy. By the quicker settings, the guest in the undisturbed crystal lies about 4.2 eV higher, and would have a higher solution energy, a stronger binding to vacancies and perhaps a lower barrier, by up to that much. Its own record lists a doubt.", "r²SCAN": 6.18, "r²SCAN+rVV10": 6.29, "PBEsol": 5.47, "RPBE": 5.3}], "agreement": {"margin": 0.03, "all methods": {"on_each_member's_sign": {"agree": 5, "disagree": 0}, "on_each_pair's_order": {"agree": 10, "disagree": 0}}, "r²SCAN+rVV10 against r²SCAN": {"on_each_member's_sign": {"agree": 5, "disagree": 0}, "on_each_pair's_order": {"agree": 10, "disagree": 0}, "mean_difference": 0.092, "mean_absolute_difference_as_percent_of_the_mean_size": 2.0, "mean_absolute_difference_in_changes_between_members_as_percent_of_their_mean_size": 1.7}, "PBEsol against r²SCAN": {"on_each_member's_sign": {"agree": 5, "disagree": 0}, "on_each_pair's_order": {"agree": 10, "disagree": 0}, "mean_difference": -0.56, "mean_absolute_difference_as_percent_of_the_mean_size": 12.2, "mean_absolute_difference_in_changes_between_members_as_percent_of_their_mean_size": 13.2}, "RPBE against r²SCAN": {"on_each_member's_sign": {"agree": 5, "disagree": 0}, "on_each_pair's_order": {"agree": 10, "disagree": 0}, "mean_difference": -0.686, "mean_absolute_difference_as_percent_of_the_mean_size": 14.9, "mean_absolute_difference_in_changes_between_members_as_percent_of_their_mean_size": 15.1}}}]}